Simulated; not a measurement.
{"reaction": "RhCl3 + HBr → RhBrCl2 + HCl", "what": "Protolysis in the gas: the Br of HBr takes the place of Cl on Rh, and that leaves with its H.", "about": "One reaction of two uncharged molecules in the gas. The first is a precursor for atomic layer or chemical vapour deposition, a fragment of one or the product of its earlier exchanges, and the other a co-reactant, etchant, by-product or radical that it may meet. Such reactions run where doses overlap, and are only analogues of those on a surface. The reaction was listed by rule, so the same pair may react faster in another way, and its molecules may never have been made. Each is taken as a monomer, though some, such as BH3 and many of Al's, dimerise. Formulas show which atoms are joined, and no multiple bonds.", "method": {"program": "PySCF 2.15.1, in Gaussian basis sets with density fitting. Elements beyond Kr have scalar-relativistic core potentials, and lighter ones no relativity.", "search": "The learned potential OrbMol-v2 searched each molecule's shapes, conformers and spins. It sought the path from random guesses with the bonds half made, and by drawing the free molecules together, and followed each saddle down on both sides. Isomers of one complex are taken to interconvert freely.", "structures": "The lowest few forms of each molecule and the lowest path's saddles were relaxed in ωB97X-D3(BJ), in def2-TZVP with def2-SVP on C and H. So were that path's intermediates, and the reactants' complex and the deepest one where the potential binds them by over 34 kJ/mol, in one whole spin. That functional also gave the harmonic vibrations (by finite differences), the dipoles, the Mayer bond orders and the Hirshfeld charges, whose free atoms are spherical, spin-restricted Hartree–Fock ones.", "energies": "Single points on those structures in def2-TZVPD, with no counterpoise correction. ωB97M-V is the main method, and each molecule has the spin that is lowest in it. Open shells are unrestricted, and so is a singlet saddle, pair's complex or molecule with a partly filled d shell, where ωB97X-D3(BJ) finds that lower. Those states were tested for stability only in that functional, from which the others start. The d⁰ molecules of Cr, Ru and Os were tested too, unless a doubt says otherwise, but are taken as open shells only where all four functionals prefer that by 8 kJ/mol or more, since exact exchange favours it. Other singlet molecules are restricted and untested. r²SCAN has no exact exchange, and usually puts barriers too low. Spin–orbit coupling is left out, but for the levels of free O, OH and halogen atoms, which are from separate first-order PBE0 runs in our DFT code.", "CCSD(T)": "On restricted Hartree–Fock orbitals with a frozen core, in def2-TZVPP, plus MP2's change on going to def2-QZVPP. It isn't extrapolated to a complete basis. Transition metals' outer s and p shells, and the d shells of Ga to Br and In to I, are correlated in these valence bases with no counterpoise correction, which overbinds their saddles and complexes (by up to 26 kJ/mol, or 39%, in a few tests in MP2).", "thermal_terms": "Ideal gases at 1 bar, of rigid rotors with unscaled harmonic vibrations, each in one conformer. The entropy of modes under about 100 cm⁻¹ is damped by Grimme's formula. All the methods share these terms.", "rates": "Transition-state theory from the free reactants over each saddle, with Eckart's tunnelling. That is in series with their meeting, as hard spheres 5 Å across, and with the products' parting, by detailed balance with such a meeting (or for a single product, with its falling apart at kT/h). They're forward rates, in the limit of high pressure, with any complex in a steady state. An error of 10 kJ/mol changes one eightfold at 300 °C. The shared entropies' error can be tenfold too, and isn't in the spread."}, "known_errors": ["Against measurements on small molecules, ωB97M-V missed three of our five marks. Its reaction enthalpies are off by 7 kJ/mol on average (8%) in 27 cases with no transition metal, which passed, and by 20 (24%) in 14 with one, which missed. Its 16 rates of abstraction are off threefold on average, which passed. Its 12 other rates are off twentyfold, and their changes between like cases by 106%, which missed. The worst are its only two of transition metals: Ti(NMe2)4 with NH3 is ten million times too slow, for no known reason, and Fe(CO)4 with H2, which changes spin, 20,000 times too fast. Its 20 activation energies are off by 7 kJ/mol (42%), which missed. In that order CCSD(T), which lacks that Ti case, is off by 6%, 16%, elevenfold, eightfold and 21%. Four more cases have no calculated rate. Nearly all the rates are of silanes and germanes, and none is of Mo, W, Ru, Rh or Ir, nor of an exchange between centres, a silylation, an addition to an oxo or a transfer of O.", "In 47 random cases with a rate, most of them small, a separate search from other random starts gave one over ten times higher in 1 (2%), by 300,000 times, and over ten times lower in 2.", "DFT refines only the potential's lowest saddle for a stage, unless that fails. "], "molecules": {"RhCl3": {"spin": "singlet", "other_spins_over_it_kJ_mol": {"triplet": {"ωB97M-V": 8.6, "PW6B95-D3(BJ)": -3.1, "PBE0-D3(BJ)": -10.5, "r²SCAN-D4": -22.6}, "quintet": {"ωB97M-V": 30.4, "PW6B95-D3(BJ)": 22.2, "PBE0-D3(BJ)": 11.1, "r²SCAN-D4": -10.9}}, "reacting_bonds": ["Rh–Cl 2.16 Å, order 1.09"], "charges_e": ["Rh +0.47"], "dipole_D": 2.44, "symmetry_number": 3}, "HBr": {"spin": "singlet", "reacting_bonds": ["H–Br 1.42 Å, order 0.99"], "dipole_D": 0.95, "symmetry_number": 1}, "RhBrCl2": {"spin": "singlet", "other_spins_over_it_kJ_mol": {"triplet": {"ωB97M-V": 5.2, "PW6B95-D3(BJ)": -6.7, "PBE0-D3(BJ)": -13.8, "r²SCAN-D4": -25.1}, "quintet": {"ωB97M-V": 30.9, "PW6B95-D3(BJ)": 21.5, "PBE0-D3(BJ)": 10.4, "r²SCAN-D4": -11.3}}, "reacting_bonds": ["Rh–Br 2.29 Å, order 1.13"], "charges_e": ["Rh +0.44"], "dipole_D": 2.35, "symmetry_number": 1}, "HCl": {"spin": "singlet", "reacting_bonds": ["H–Cl 1.28 Å, order 0.99"], "dipole_D": 1.26, "symmetry_number": 1}}, "reaction_enthalpy_at_298_K_kJ_mol": {"ωB97M-V": -24.0, "PW6B95-D3(BJ)": -26.3, "PBE0-D3(BJ)": -25.9, "r²SCAN-D4": -23.3, "CCSD(T)": -28.6, "range": "5.3 kJ/mol, 21% of their mean size", "signs": "agree"}, "of_which_zero_point_kJ_mol": 0.9, "reaction_entropy_at_298_K_J_mol_K": 6.5, "ωB97M-V_reaction_free_energy_at_1_bar_kJ_mol": {"100 °C": -26.3, "200 °C": -26.9, "300 °C": -27.4, "400 °C": -27.9}, "paths": [{"whole_spin": "singlet", "tries": 192, "path": "The lowest found. A lower one may exist.", "stages": [{"saddle_between": "the reactants' complex and the products' complex, by descents in DFT", "imaginary_mode_cm-1": "140i", "enthalpy_over_the_free_reactants_at_298_K_kJ_mol": {"ωB97M-V": -24.9, "PW6B95-D3(BJ)": -25.8, "PBE0-D3(BJ)": -34.3, "r²SCAN-D4": -34.5, "CCSD(T)": -24.7, "range": "9.8 kJ/mol, 34% of their mean size", "signs": "agree"}, "of_which_zero_point_kJ_mol": 2.3, "entropy_at_298_K_J_mol_K": -144.2, "parting": ["Rh–Cl 2.24 Å, order 0.78", "H–Br 1.99 Å, order 0.24"], "forming": ["Rh–Br 2.46 Å, order 0.76", "H–Cl 1.39 Å, order 0.70"], "charge_on_the_first_reactants_atoms_e": 0.09, "structure_Å": "Rh 0.00 0.00 0.00; Cl 1.28 0.67 -1.70; Cl -0.62 -2.01 -0.76; Cl -1.81 1.06 -0.62; Br 0.98 1.99 1.07; H 1.58 1.69 -0.80"}], "lowest_complexes_found": [{"what": "the products' complex", "enthalpy_over_the_free_reactants_at_298_K_kJ_mol": {"ωB97M-V": -74.3, "PW6B95-D3(BJ)": -72.3, "PBE0-D3(BJ)": -74.4, "r²SCAN-D4": -71.9, "range": "2.5 kJ/mol, 3% of their mean size", "signs": "agree"}, "entropy_at_298_K_J_mol_K": -126.6, "parting": ["Rh–Cl 2.49 Å, order 0.43", "H–Br 3.77 Å, order 0.00"], "forming": ["Rh–Br 2.32 Å, order 1.09", "H–Cl 1.30 Å, order 0.91"], "charge_on_the_first_reactants_atoms_e": 0.0}, {"what": "the reactants' complex", "enthalpy_over_the_free_reactants_at_298_K_kJ_mol": {"ωB97M-V": -50.6, "PW6B95-D3(BJ)": -48.0, "PBE0-D3(BJ)": -50.8, "r²SCAN-D4": -49.8, "range": "2.8 kJ/mol, 6% of their mean size", "signs": "agree"}, "entropy_at_298_K_J_mol_K": -123.2, "parting": ["Rh–Cl 2.20 Å, order 1.01", "H–Br 1.43 Å, order 0.93"], "forming": ["Rh–Br 2.59 Å, order 0.45", "H–Cl 2.61 Å, order 0.03"], "charge_on_the_first_reactants_atoms_e": -0.21}]}], "rates": {"°C": [100, 200, 300, 400], "log10_rate_constant_cm3_per_molecule_and_s": {"ωB97M-V": [-10.5, -11.0, -11.3, -11.5], "PW6B95-D3(BJ)": [-10.4, -10.9, -11.2, -11.5], "PBE0-D3(BJ)": [-9.7, -10.1, -10.5, -10.8], "r²SCAN-D4": [-9.7, -10.1, -10.5, -10.8], "CCSD(T)": [-10.5, -11.0, -11.4, -11.5], "range": [0.8, 0.9, 0.9, 0.7]}, "ωB97M-V_log10_chance_per_collision": [-1.0, -1.5, -1.9, -2.1], "ωB97M-V_limited_at_300_°C_by": "a saddle", "ωB97M-V_tunnelling_factor_at_the_highest_saddle": [1.0, 1.0, 1.0, 1.0]}, "doubts": ["Some of these results are doubtful; see the notes after them."], "notes_on_the_results": {"doubts": ["RhCl3 is lower as a triplet in PW6B95-D3(BJ) (3 kJ/mol) and PBE0-D3(BJ) (10 kJ/mol) and r²SCAN-D4 (23 kJ/mol), but every method's values are for the singlet.", "RhCl3 is lower as a quintet in r²SCAN-D4 (11 kJ/mol), but every method's values are for the singlet.", "RhBrCl2 is lower as a triplet in PW6B95-D3(BJ) (7 kJ/mol) and PBE0-D3(BJ) (14 kJ/mol) and r²SCAN-D4 (25 kJ/mol), but every method's values are for the singlet.", "RhBrCl2 is lower as a quintet in r²SCAN-D4 (11 kJ/mol), but every method's values are for the singlet.", "Its highest saddle lies below the free reactants in electronic energy, where transition-state theory overstates the rate. No barrier was sought on the way into the complex before it."]}, "run_times": ["search over shapes, conformers and spins, with the learned potential OrbMol-v2, 4 runs (2 to 4 atoms): 10 to 26 s each on 4 vCPUs (AMD EPYC, Intel Xeon).", "ωB97X-D3(BJ) relaxations and vibrations, and single points in four functionals, in PySCF, 2 runs (4 atoms): 2,170 to 2,636 s each on 16 vCPUs (AMD EPYC).", "ωB97X-D3(BJ) relaxations and vibrations, and single points in four functionals, in PySCF, 2 runs (2 atoms): 8 to 10 s each on 4 vCPUs (AMD EPYC).", "search for a reaction's path, with the learned potential OrbMol-v2, 2 runs (6 atoms): 121 to 283 s each on 16 vCPUs (AMD EPYC).", "ωB97X-D3(BJ) saddle search and vibrations, and single points in four functionals, in PySCF (6 atoms): 6,670 s on 8 vCPUs (AMD EPYC).", "ωB97X-D3(BJ) relaxation of a complex, its vibrations, and single points in four functionals, in PySCF, 2 runs (6 atoms): 336 to 422 s each on 8 vCPUs (AMD EPYC, Intel Xeon).", "CCSD(T) in a triple-zeta basis, and MP2 in that and a quadruple-zeta one, in PySCF (6 atoms): 938 s on 16 vCPUs (AMD EPYC).", "CCSD(T) in a triple-zeta basis, and MP2 in that and a quadruple-zeta one, in PySCF, 2 runs (4 atoms): 411 to 470 s each on 8 vCPUs (AMD EPYC).", "CCSD(T) in a triple-zeta basis, and MP2 in that and a quadruple-zeta one, in PySCF, 2 runs (2 atoms): 4 to 6 s each on 4 vCPUs (AMD EPYC)."]}